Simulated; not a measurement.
{"series": "Wet etching by F⁻, with 3 further water molecules: Si(OH)₂ in a ring of O and SiH₂", "what_changes": "the ring's size", "about": "These values are gathered from the members' own records, and the series may have further members that aren't given here. A pair of members is compared in the methods that have both. The methods disagree on it if two put it in opposite orders, each by more than any stated margin, and it's otherwise too close to tell if one is within that margin. Signs are counted likewise. A percentage is null where the mean size is within the margin. Agreement between methods doesn't show that they're right.", "quantities": [{"quantity": "the free-energy barrier at 25 °C, in kJ/mol, as the largest rise from the separate reactants, their complex or an intermediate", "methods_and_checks": ["Each cluster is a free molecule, whose name gives the bond that breaks after a dash, or as atoms 1 and 2 of its SMILES, and one step's rate isn't a film's etch rate. The functionals' values are def2-TZVPD single points by PySCF 2.15.1, in SMD water unless another continuum is named, on B3LYP-D4's structures, which a learned potential proposed, and with B3LYP-D4's vibrations. Any CCSD(T) is Psi4 1.11's DLPNO, with MP2's correction to the basis limit and ωB97M-V's solvation. The separate reactants are the cluster alone, and the etchant with its waters, each at 1 mol/L but for water, which is pure. Every method's barrier is along the path whose top is the lowest found by ωB97M-V, though it may start from a minimum beside that path, and every method's highest free energy is on that same path, which needn't be the lowest by the other methods. These calculations missed their check against measurements. ωB97M-V's barriers are 13 kJ/mol (17%) off on average for molecules in water, and order 49 of 53 clearly different pairs rightly, but its differences are about as far off as the measured ones are large. Against films' etch rates it's 27 kJ/mol (30%) off for Si, Ge and their compounds, and 44 (54%) too low for metals' oxides. It orders only 24 of 35 clear pairs of films rightly, and wrongly makes nitride faster than silica in dilute HF, and Ge slower than Si in H₂O₂."], "members": [{"member": "Si(OH)₂–O in the ring Si(OH)₂O(SiH₂O)", "note": "Associative.", "ωB97M-V": 23.4, "PBE0-D3(BJ)": 25.9, "r²SCAN-D4": 16.7, "LC-ωPBE-D3(BJ)": 31.3, "CCSD(T)": 28.6, "ωB97M-V in C-PCM": 19.3}, {"member": "Si(OH)₂–O in the ring Si(OH)₂O(SiH₂O)₂", "note": "Associative.", "ωB97M-V": 43.7, "PBE0-D3(BJ)": 46.2, "r²SCAN-D4": 35.5, "LC-ωPBE-D3(BJ)": 54.7, "ωB97M-V in C-PCM": 37.8}, {"member": "Si(OH)₂–O in the ring Si(OH)₂O(SiH₂O)₃", "note": "Associative.", "ωB97M-V": 57.9, "PBE0-D3(BJ)": 60.8, "r²SCAN-D4": 49.8, "LC-ωPBE-D3(BJ)": 68.9, "ωB97M-V in C-PCM": 52.7}, {"member": "Si(OH)₂–O in the ring Si(OH)₂O(SiH₂O)₄", "note": "Associative.", "ωB97M-V": 54.1, "PBE0-D3(BJ)": 57.8, "r²SCAN-D4": 46.3, "LC-ωPBE-D3(BJ)": 65.4, "ωB97M-V in C-PCM": 47.3}], "agreement": {"margin": 4.0, "all methods": {"on_each_member's_sign": {"agree": 4, "disagree": 0}, "on_each_pair's_order": {"agree": 5, "disagree": 0, "too_close_to_tell": 1}}, "PBE0-D3(BJ) against ωB97M-V": {"on_each_member's_sign": {"agree": 4, "disagree": 0}, "on_each_pair's_order": {"agree": 5, "disagree": 0, "too_close_to_tell": 1}, "mean_difference": 2.9, "mean_absolute_difference_as_percent_of_the_mean_size": 6.5, "mean_absolute_difference_in_changes_between_members_as_percent_of_their_mean_size": 3.5}, "r²SCAN-D4 against ωB97M-V": {"on_each_member's_sign": {"agree": 4, "disagree": 0}, "on_each_pair's_order": {"agree": 5, "disagree": 0, "too_close_to_tell": 1}, "mean_difference": -7.7, "mean_absolute_difference_as_percent_of_the_mean_size": 17.2, "mean_absolute_difference_in_changes_between_members_as_percent_of_their_mean_size": 4.2}, "LC-ωPBE-D3(BJ) against ωB97M-V": {"on_each_member's_sign": {"agree": 4, "disagree": 0}, "on_each_pair's_order": {"agree": 5, "disagree": 0, "too_close_to_tell": 1}, "mean_difference": 10.3, "mean_absolute_difference_as_percent_of_the_mean_size": 23.0, "mean_absolute_difference_in_changes_between_members_as_percent_of_their_mean_size": 9.0}, "ωB97M-V in C-PCM against ωB97M-V": {"on_each_member's_sign": {"agree": 4, "disagree": 0}, "on_each_pair's_order": {"agree": 5, "disagree": 0, "too_close_to_tell": 1}, "mean_difference": -5.5, "mean_absolute_difference_as_percent_of_the_mean_size": 12.3, "mean_absolute_difference_in_changes_between_members_as_percent_of_their_mean_size": 7.7}}}, {"quantity": "the path's highest free energy above the separate reactants at 25 °C, in kJ/mol", "methods_and_checks": ["Each cluster is a free molecule, whose name gives the bond that breaks after a dash, or as atoms 1 and 2 of its SMILES, and one step's rate isn't a film's etch rate. The functionals' values are def2-TZVPD single points by PySCF 2.15.1, in SMD water unless another continuum is named, on B3LYP-D4's structures, which a learned potential proposed, and with B3LYP-D4's vibrations. Any CCSD(T) is Psi4 1.11's DLPNO, with MP2's correction to the basis limit and ωB97M-V's solvation. The separate reactants are the cluster alone, and the etchant with its waters, each at 1 mol/L but for water, which is pure. Every method's barrier is along the path whose top is the lowest found by ωB97M-V, though it may start from a minimum beside that path, and every method's highest free energy is on that same path, which needn't be the lowest by the other methods. These calculations missed their check against measurements. ωB97M-V's barriers are 13 kJ/mol (17%) off on average for molecules in water, and order 49 of 53 clearly different pairs rightly, but its differences are about as far off as the measured ones are large. Against films' etch rates it's 27 kJ/mol (30%) off for Si, Ge and their compounds, and 44 (54%) too low for metals' oxides. It orders only 24 of 35 clear pairs of films rightly, and wrongly makes nitride faster than silica in dilute HF, and Ge slower than Si in H₂O₂."], "members": [{"member": "Si(OH)₂–O in the ring Si(OH)₂O(SiH₂O)", "ωB97M-V": 23.4, "PBE0-D3(BJ)": 25.9, "r²SCAN-D4": 15.9, "LC-ωPBE-D3(BJ)": 31.3, "CCSD(T)": 28.6, "ωB97M-V in C-PCM": 19.3}, {"member": "Si(OH)₂–O in the ring Si(OH)₂O(SiH₂O)₂", "ωB97M-V": 43.7, "PBE0-D3(BJ)": 46.2, "r²SCAN-D4": 35.5, "LC-ωPBE-D3(BJ)": 54.7, "ωB97M-V in C-PCM": 37.8}, {"member": "Si(OH)₂–O in the ring Si(OH)₂O(SiH₂O)₃", "ωB97M-V": 57.9, "PBE0-D3(BJ)": 60.8, "r²SCAN-D4": 49.8, "LC-ωPBE-D3(BJ)": 68.9, "ωB97M-V in C-PCM": 52.7}, {"member": "Si(OH)₂–O in the ring Si(OH)₂O(SiH₂O)₄", "ωB97M-V": 54.1, "PBE0-D3(BJ)": 57.8, "r²SCAN-D4": 45.9, "LC-ωPBE-D3(BJ)": 65.4, "ωB97M-V in C-PCM": 47.3}], "agreement": {"margin": 4.0, "all methods": {"on_each_member's_sign": {"agree": 4, "disagree": 0}, "on_each_pair's_order": {"agree": 5, "disagree": 0, "too_close_to_tell": 1}}, "PBE0-D3(BJ) against ωB97M-V": {"on_each_member's_sign": {"agree": 4, "disagree": 0}, "on_each_pair's_order": {"agree": 5, "disagree": 0, "too_close_to_tell": 1}, "mean_difference": 2.9, "mean_absolute_difference_as_percent_of_the_mean_size": 6.5, "mean_absolute_difference_in_changes_between_members_as_percent_of_their_mean_size": 3.5}, "r²SCAN-D4 against ωB97M-V": {"on_each_member's_sign": {"agree": 4, "disagree": 0}, "on_each_pair's_order": {"agree": 5, "disagree": 0, "too_close_to_tell": 1}, "mean_difference": -8.0, "mean_absolute_difference_as_percent_of_the_mean_size": 17.9, "mean_absolute_difference_in_changes_between_members_as_percent_of_their_mean_size": 1.9}, "LC-ωPBE-D3(BJ) against ωB97M-V": {"on_each_member's_sign": {"agree": 4, "disagree": 0}, "on_each_pair's_order": {"agree": 5, "disagree": 0, "too_close_to_tell": 1}, "mean_difference": 10.3, "mean_absolute_difference_as_percent_of_the_mean_size": 23.0, "mean_absolute_difference_in_changes_between_members_as_percent_of_their_mean_size": 9.0}, "ωB97M-V in C-PCM against ωB97M-V": {"on_each_member's_sign": {"agree": 4, "disagree": 0}, "on_each_pair's_order": {"agree": 5, "disagree": 0, "too_close_to_tell": 1}, "mean_difference": -5.5, "mean_absolute_difference_as_percent_of_the_mean_size": 12.3, "mean_absolute_difference_in_changes_between_members_as_percent_of_their_mean_size": 7.7}}}]}